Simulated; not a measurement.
{"formula": "Ca3LaRhO6", "space_group": "R-3c", "property": "Bader charges", "method": {"name": "r²SCAN, with Bader's analysis of the density", "program": "our DFT code", "known_error": "In our tests on over 100 crystals, our DFT code's and VASP's mean charges of an element differed by 0.01 e in the median, and by about 0.3 e at most, in perchlorates, where our DFT code's match a calculation with all the electrons."}, "notes": ["A Bader charge is not an oxidation state: in a salt it's usually smaller, and in an alloy it also counts how the atoms share the space.", "Our own script averages the atoms' charges, and gives any maximum of the density on a bond between two like atoms of a non-metal or metalloid to those atoms.", "The remaining notes are on the crystal's structure and ground state.", "In our tests on compounds of Rh, Ir, Pd, Pt or Au with oxygen or a halogen, the gap in r²SCAN was typically 30 to 50% narrower than HSE06's, which may itself be too wide."], "values": {"mean_charges_e": {"Ca": 1.58, "La": 1.94, "Rh": 1.18, "O": -1.31}, "mean_basin_volumes_Å3": {"Ca": 11.8, "La": 18.4, "Rh": 11.2, "O": 13.5}}, "structure": {"cell": {"a": 9.388, "c": 11.453}, "sites": [["Ca", "18e", 0.3717, 0, 0.25], ["La", "6a", 0, 0, 0.25], ["Rh", "6b", 0, 0, 0], ["O", "36f", 0.0356, 0.1974, 0.3973]], "relaxed_in": "r²SCAN", "starting_structure": "a guess, made by putting other elements into a known structure and scaling its cell"}, "ground_state": {"method": "r²SCAN", "program": "our DFT code", "energy_above_hull_meV_per_atom": 104, "magnetic_order": "none"}, "run_times": {"this_property": ["Our DFT code, r²SCAN single point with Bader charges (22 atoms, 128 k-points): 24 s on 4 vCPUs (AMD EPYC)."]}}